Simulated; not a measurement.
{"formula": "Ni5GaTe2", "space_group": "I4/mmm", "property": "magnetic ground state among collinear orders", "method": {"name": "r²SCAN+rVV10", "program": "dft", "known_error": "On metals of V to Ni other than oxides and halides in our tests, it told rightly whether a magnet has a net moment or is an antiferromagnet in 82 of 96, made strong magnets' net moments 14% too large on average, and gave moments to 13 of 22 that have no magnetic order. Its competing phases and elements may have used one too. Put on one zero, their energies agreed within 0.13 meV per atom in nine of ten, but about one magnetic run in fifty ended in another state."}, "notes": ["The moments are spins alone, and a site's is that within a sphere whose radius is about 0.4 of its atom's shortest bond.", "A label such as Ni2 counts that element's sites, in the structure's order.", "The values with spin–orbit coupling rest on a further run, with no atom moved and the spins started along c. All the others leave it out.", "Plain r²SCAN's moments in the antiferromagnetic metals that we tested were about right where the measured ones are large, but 1 to 2 μB too high where those are about 2 μB or less. Plain r²SCAN also gives moments, small or large, to many metals that have no magnetic order."], "caution": "Some of these results are doubtful; see the notes after them.", "values": {"magnetic_order": "antiferromagnetic", "kind_of_order_is_decided_in_this_method": false, "net_moment_μB_per_formula_unit": 0.0, "site_moments_μB": {"Ni2": [0.24, -0.24]}, "with_spin_orbit": {"sizes_of_spin_moments_μB": {"Ni": {"from": 0.0, "to": 0.23}}}, "without_it_on_the_same_k_points": {"sizes_of_spin_moments_μB": {"Ni": {"from": 0.0, "to": 0.23}}}, "list_of_orders": [{"order": "the ground state's order (spins opposed in all of the Ni2–Ni2 pairs at 3.37 Å and all at 6.41 Å)", "energy_meV_per_magnetic_atom": -2.2}, {"order": "spins opposed in all of the Ni2–Ni2 pairs at 3.37 Å and none at 6.41 Å", "energy_meV_per_magnetic_atom": -1.9}, {"order": "no moments", "energy_meV_per_magnetic_atom": 0}]}, "structure": {"cell": {"a": 3.644, "c": 19.439}, "sites": [["Ni", "2a", 0, 0, 0], ["Ni", "8g", 0, 0.5, 0.086], ["Ga", "2b", 0, 0, 0.5], ["Te", "4e", 0, 0, 0.1725]], "relaxed_in": "r²SCAN+rVV10", "starting_structure": "a guess, made by putting other elements into another crystal's structure, and relaxing or resizing it with learned potentials"}, "ground_state": {"method": "r²SCAN+rVV10", "program": "dft", "energy_above_hull_meV_per_atom": 0}, "notes_on_the_results": {"notes": ["By their coarse meshes of k-points, the list's energies can be several meV off.", "The magnetic order is undecided, since the lowest states are too close to rank with confidence. The values are for one of them. Spins are parallel out to 2.58 Å, and opposed in all of the Ni2–Ni2 pairs at 3.34 Å and in none at 3.64 Å. The spins form alternating (001) layers, 3.3 to 6.4 Å apart. Only some starts reach its moments, and DFT often gives such a metal moments that the real one lacks, so this one's may not be real.", "This is the lowest state found from 15 collinear starts. The list's distances and energies, per magnetic atom, are from rougher runs with fewer k-points, on the structure relaxed from parallel spins. With the two compared states relaxed and with the full k-points, this state lies 2.5 meV per magnetic atom below the state without moments. The atoms that count as magnetic here are 4/5 of the Ni."]}}